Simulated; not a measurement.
{"formula": "La2MnN3", "space_group": "Immm", "property": "Bader charges", "method": {"name": "r²SCAN, with Bader's analysis of the density", "program": "our DFT code", "known_error": "In our tests on over 100 crystals, our DFT code's and VASP's mean charges of an element differed by 0.01 e in the median, and by about 0.3 e at most, in perchlorates, where our DFT code's match a calculation with all the electrons."}, "notes": ["Sites are numbered by element in the order of the structure's list, and are given only where an element's atoms differ by 0.05 e or more.", "A Bader charge is not an oxidation state: in a salt it's usually smaller, and in an alloy it also counts how the atoms share the space.", "Our own script averages the atoms' charges, and gives any maximum of the density on a bond between two like atoms of a non-metal or metalloid to those atoms.", "The remaining notes are on the crystal's structure and ground state.", "r²SCAN can choose the wrong magnetic order, or give one to a crystal that really has none."], "caution": "The crystal's structure or ground state is in some doubt; see the notes after the results.", "values": {"mean_charges_e": {"La": 1.83, "Mn": 1.26, "N": -1.64}, "charges_of_unlike_sites_e": {"N1": -1.58, "N2": -1.67}, "mean_basin_volumes_Å3": {"La": 18.8, "Mn": 11.6, "N": 14.1}}, "structure": {"cell": {"a": 3.624, "b": 3.911, "c": 12.909}, "sites": [["La", "4i", 0, 0, 0.3507], ["Mn", "2a", 0, 0, 0], ["N", "2d", 0.5, 0, 0.5], ["N", "4i", 0, 0, 0.1571]], "relaxed_in": "r²SCAN", "starting_structure": "a guess, made by putting other elements into another crystal's structure, and relaxing or resizing it with learned potentials"}, "ground_state": {"method": "r²SCAN", "program": "our DFT code", "energy_above_hull_meV_per_atom": 0, "magnetic_order": "antiferromagnetic"}, "notes_on_the_results": {"notes": ["The remaining notes are on the crystal's structure and ground state.", "Learned potentials relaxed some other structures of this formula and put them higher, and DFT didn't calculate them, so one may still be lower.", "Calculated moments can open a gap as narrow as this crystal's in one that is really a metal, as r²SCAN's do in TaSe₂, though a real gap may also be wider."]}, "run_times": {"this_property": ["Our DFT code, r²SCAN single point with Bader charges (12 atoms, 200 k-points, spin-polarised): 19 s on 16 vCPUs (AMD EPYC)."]}}